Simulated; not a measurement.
{"material": "Pbcn W₂C(010) on C2/c Ta₂O₅(110)", "family": "metals on semiconductors and insulators", "design": {"substrate": "Ta2O5", "film": "W2C", "fit": 1}, "method": "One abrupt interface between two stoichiometric slabs in vacuum, at 0 K, with the film strained to the substrate. Indices are on the axes of each space group's standard setting. Each crystal was relaxed beforehand in r²SCAN+rVV10 in VASP. The learned potential PET-MAD ranked its faces and endings, and with D3 chose the arrangement, and but for magnetic metals and some other magnets set the film's thinning and inner displacements and each slab's far face, which DFT holds as they are. r²SCAN+rVV10 in our DFT code (PAW, 480 eV, dipole correction) relaxed up to 6 Å on each side of the interface, and the same atoms of each slab alone, for up to three pairs of endings. The values are those of the pair with the highest work of separation less the cost of its two cuts, which is the potential's less what the bare slabs gain in DFT. Band edges are those of the unstrained bulk crystals in HSE06, plus any spin–orbit shift from r²SCAN in VASP, lined up by the atoms' potentials in each slab's middle, and followed to the interface along any field there.", "check_against_measurements": {"summary": "The barriers were compared with published measurements on 249 pairs, whatever face was measured and with a pair's two barriers related by its measured gap, and were 0.45 eV off for electrons and 0.53 for holes (root mean square), with the largest misses on wide gaps. Their differences between two substrates under one metal beat predicting none, though for electrons only narrowly without the gaps of over 5 eV, but those between two metals on one substrate didn't: they were 0.44 eV off against 0.38, though 70% of those measured at 0.2 eV or more had the right sign. The works were compared with those of 62 pairs, mostly from liquid drops on ceramics or glass and then raised by 28% (the median by which the solid metals' calculated surface energies exceed their liquids' measured surface tensions), and were 0.76 J/m² too high on average, most of all on nitrides, SiC and diamond, and their differences were worse than predicting none (1.04 against 0.54 J/m²). The dipole is unchecked. Where two metals' barriers were calculated to differ by 0.65 eV or more, the measured difference was typically a third of that, so a ranking of metals is the calculation's, and may not hold in real contacts. The 25 electron barriers that were calculated at 0.6 eV or less, with 1.5 eV or more for holes, were 0.5 eV too low on average. About a fifth of the library was added after this comparison: most of its magnets, ordered alloys and semimetals, every crystal of over 24 atoms, and those with Pr, Nd or a noble gas. Eleven electron barriers with those metals, seven of them Cr's, were then 0.77 eV off, or 0.43 without Cr on BN, which was 2.2 eV too low. Three more were stopped unfinished.", "properties": {"electron barrier": {"bar": "missed, with an error in a change of substrate of 0.63 eV, against a bar of 0.40 and 1.31 for predicting no change", "least_change_taken_as_resolved": "0.65 eV"}, "hole barrier": {"bar": "missed, with an error in a change of substrate of 0.80 eV, against a bar of 0.40 and 1.71 for predicting no change", "least_change_taken_as_resolved": "0.8 eV"}}, "failed": {"a barrier's change between two metals on one substrate": "an error of 0.44 eV, against a bar of 0.40 and 0.38 for predicting no change", "work of separation": "an error in a change of 1.04 J/m², against a bar of 0.45 and 0.54 for predicting no change"}}, "known_limit": "Against measurements of liquid metals on crystals with a gap, this method's works of separation did worse than predicting no change. They are those of ideal, clean faces, and can be many times the measured ones, above all on diamond, SiC and nitrides. Our DFT code often warns that a k-mesh, which is shifted off Γ, lacks the crystal's symmetry. For 107 bulk crystals with that warning, the HSE06 gaps were within 0.1 eV of VASP's. Its effect on the slabs is untested.", "warnings": ["This is the B form of Ta₂O₅, which is made under pressure, and not the form of usual films.", "Nothing tests how far the two crystals would react in time, or whether this interface could be grown. Other faces, endings or oxygen contents can give very different values."], "caution": "Some of these results are doubtful; see the notes after them.", "substrate": {"formula": "Ta2O5", "space_group": "C2/c", "lattice_lengths_A": [12.798, 4.838, 5.511], "face": "(110)", "cells_in_the_ending": 1, "outer_planes_before_relaxing": "TaO₂, O₂ at 1.0 Å, TaO at 1.4 Å, TaO at 2.2 Å", "on_the_relaxed_bare_face": "each element's outermost atom lies at a depth of 0.0 Å for O and 0.6 Å for Ta", "hse06_gap_eV": 4.69, "r2scan_rvv10_gap_without_spin_orbit_coupling_eV": 3.68, "spin_orbit_coupling_included": true, "bare_ionisation_energy_eV": 7.62, "bare_electron_affinity_eV": 2.94}, "film": {"formula": "W2C", "space_group": "Pbcn", "lattice_lengths_A": [4.705, 6.063, 5.194], "face": "(010)", "cells_in_the_ending": 1, "outer_planes_before_relaxing": "W₂C, W₂C at 1.6 Å", "on_the_relaxed_bare_face": "each element's outermost atom lies at a depth of 0.0 Å for C and 0.3 Å for W", "note": "The lattice lengths are the unstrained crystal's, and the bare levels the strained film's.", "bare_work_function_eV": 4.77}, "fit": "3 cells of W₂C(010) on 2 of Ta₂O₅(110), with [10-1] along [1-10], in 73.3 Å² and 184 atoms; the film is strained by +2.6% and −2.5% in the plane and −0.1% along its normal", "values": {"electron_barrier_eV": 0.73, "hole_barrier_eV": 3.95, "work_of_separation_J_per_m2": 2.08, "shortest_distance_across_A": 2.0, "interface_dipole_eV": 1.11}, "standard_errors": {}, "definitions": {"electron_barrier_eV": "The substrate's conduction edge less the Fermi level.", "hole_barrier_eV": "The Fermi level less the substrate's valence edge.", "work_of_separation_J_per_m2": "The energy to part the interface into two relaxed slabs, with the film still strained.", "shortest_distance_across_A": "The shortest distance between an atom of the substrate and one of the film.", "interface_dipole_eV": "How far joining raises the film's levels against the substrate's, from where a common vacuum level puts them."}, "search": ["the learned potential PET-MAD, with D3's dispersion, relaxed 32 placings of 2 pairs of endings, and has a work of separation of 2.19 J/m² for this one", "Ta₂O₅ ends, before relaxing and in one cell of its face, in TaO₂, O₂ at 1.0 Å, TaO at 1.4 Å, TaO at 2.2 Å", "W₂C ends, before relaxing and in one cell of its face, in W₂C, W₂C at 1.6 Å"], "other_endings": ["in the same DFT with W₂C ending in W₂C, W₂C at 1.5 Å, which ranks 0.26 J/m² behind: electron barrier 0.58 eV, hole barrier 4.10 eV, dipole +0.83 eV and work of separation 1.83 J/m², with a bare work function of 4.35 eV for W₂C and C–Ta nearest across (its joined cell's furthest atom, of O, moved 1.08 Å; less sure, for the start of a reaction or of mixing)"], "bonding": "shortest distance across 2.00 Å (W–O, the film's atom first); contacts within 1.17 times their covalent radii and 0.7 Å of both atoms' shortest: W–O 10.9 per nm² at 2.00–2.61 Å, C–Ta 2.7 per nm² at 2.05–2.08 Å", "structure": {"cell_A": [[-1.585, 6.655, 0.0], [-11.022, 0.0, 0.0], [0.0, 0.0, 43.2]], "symbols": "O Ta O O O Ta O O Ta O O O Ta O O Ta O O O Ta O O Ta O O O Ta O O Ta O O O Ta O O Ta O O O Ta O O Ta O O O Ta O O Ta O O O Ta O O Ta O O O Ta O O Ta O O O Ta O O Ta O O O Ta O O Ta O O O Ta O O Ta O O O Ta O O Ta O O O Ta O O Ta O O O Ta O O Ta O O O Ta O C W W W W C C W W W W C C W W W W C C W W W W C C W W W W C C W W W W C C W W W W C C W W W W C C W W W W C C W W W W C C W W W W C C W W W W C", "substrate_atoms": 112, "positions_from_the_learned_potential_A": [[-4.45, 6.51, 6.72], [-3.37, 1.62, 7.37], [-3.42, 3.45, 6.85], [-5.88, 3.93, 7.78], [-5.08, 1.41, 7.87], [-4.22, 5.0, 7.96], [-2.17, 1.76, 8.73], [-2.66, 5.63, 8.81], [-6.04, 2.69, 9.2], [-5.38, 5.96, 9.29], [-4.22, 3.52, 9.62], [-1.5, 3.86, 10.36], [-12.44, 6.01, 10.33], [-5.63, 1.19, 10.44], [-2.95, 1.56, 11.36], [-3.31, 3.44, 11.4], [-3.21, 5.55, 11.45], [-5.98, 5.79, 12.13], [-4.85, 3.41, 12.39], [-2.6, 0.2, 12.62], [-2.1, 3.61, 12.9], [-1.07, 0.91, 13.37], [-6.08, 4.32, 13.66], [-3.83, 1.1, 13.88], [-4.29, 5.38, 14.14], [-1.53, 5.64, 14.79], [-5.36, 1.09, 14.91], [-5.72, 2.97, 14.96], [-2.96, 3.3, 15.82], [-3.32, 5.18, 15.87], [-1.64, 0.64, 15.99], [-4.39, 0.89, 16.64], [-4.85, 5.17, 16.9], [-2.6, 1.96, 17.13], [-2.1, 5.37, 17.41], [-1.07, 2.66, 17.88], [-6.08, 6.08, 18.16], [-3.83, 2.86, 18.39], [-2.71, 0.49, 18.65], [-5.48, 0.74, 19.34], [-5.37, 2.9, 19.32], [-5.77, 4.75, 19.5], [-2.99, 5.1, 20.38], [-1.73, 0.28, 20.38], [-1.66, 2.44, 20.52], [-4.5, 2.91, 21.12], [-3.35, 0.34, 21.4], [-2.51, 3.72, 21.73], [-0.45, 0.39, 21.92], [-11.92, 4.19, 22.56], [-4.52, 1.47, 22.46], [-3.7, 4.92, 22.97], [-2.85, 2.38, 23.01], [-5.31, 2.89, 23.89], [-5.39, 4.95, 23.64], [-4.37, 0.25, 23.96], [-9.96, 6.51, 6.72], [-8.88, 1.62, 7.37], [-8.93, 3.45, 6.85], [-11.39, 3.93, 7.78], [-10.59, 1.41, 7.87], [-9.73, 5.0, 7.96], [-7.68, 1.76, 8.73], [-8.17, 5.63, 8.81], [-11.55, 2.69, 9.2], [-10.89, 5.96, 9.29], [-9.73, 3.52, 9.62], [-7.01, 3.86, 10.36], [-6.93, 6.01, 10.33], [-11.14, 1.19, 10.44], [-8.46, 1.56, 11.36], [-8.83, 3.44, 11.4], [-8.72, 5.55, 11.45], [-11.49, 5.79, 12.13], [-10.36, 3.41, 12.39], [-8.11, 0.2, 12.62], [-7.61, 3.61, 12.9], [-6.58, 0.91, 13.37], [-11.59, 4.32, 13.66], [-9.34, 1.1, 13.88], [-9.8, 5.38, 14.14], [-7.05, 5.64, 14.79], [-10.87, 1.09, 14.91], [-11.23, 2.97, 14.96], [-8.47, 3.3, 15.82], [-8.83, 5.18, 15.87], [-7.15, 0.64, 15.99], [-9.9, 0.89, 16.64], [-10.36, 5.17, 16.9], [-8.11, 1.96, 17.13], [-7.61, 5.37, 17.41], [-6.58, 2.66, 17.88], [-11.59, 6.08, 18.16], [-9.34, 2.86, 18.39], [-8.22, 0.49, 18.65], [-11.0, 0.74, 19.33], [-10.88, 2.86, 19.39], [-11.24, 4.73, 19.49], [-8.57, 4.95, 20.49], [-7.19, 0.14, 20.33], [-7.18, 2.4, 20.48], [-9.98, 2.66, 21.19], [-8.74, 0.12, 21.43], [-8.18, 3.41, 21.63], [-6.12, 0.63, 21.89], [-6.94, 4.52, 22.58], [-9.89, 0.79, 22.77], [-9.16, 4.36, 24.42], [-8.52, 2.22, 23.14], [-11.04, 1.79, 24.11], [-11.06, 3.76, 24.23], [-11.24, 6.05, 24.19], [-10.98, 5.49, 36.48], [-10.97, 3.53, 36.24], [-2.59, 3.01, 36.24], [-9.51, 5.71, 34.88], [-1.43, 5.27, 34.87], [-10.19, 2.16, 34.86], [-8.88, 4.38, 33.38], [-2.74, 3.05, 33.35], [-10.83, 3.49, 33.35], [-1.47, 5.33, 31.84], [-9.47, 5.65, 31.84], [-1.27, 3.27, 31.82], [-10.98, 5.51, 30.34], [-10.78, 3.46, 30.35], [-2.78, 3.1, 30.34], [-9.51, 5.71, 28.81], [-1.44, 5.32, 28.83], [-10.21, 2.22, 28.81], [-8.89, 4.4, 27.27], [-2.73, 3.08, 27.27], [-10.86, 3.54, 27.32], [-1.34, 5.45, 25.94], [-9.6, 5.79, 25.85], [-1.44, 3.42, 25.7], [-2.58, 1.05, 36.48], [-4.15, 5.74, 36.24], [-6.79, 5.23, 36.24], [-1.11, 1.27, 34.88], [-4.05, 0.83, 34.87], [-3.37, 4.38, 34.86], [-2.06, 6.6, 33.38], [-6.94, 5.27, 33.35], [-4.01, 5.71, 33.35], [-4.09, 0.89, 31.84], [-1.07, 1.21, 31.84], [-5.47, 5.49, 31.82], [-2.58, 1.04, 30.36], [-3.97, 5.64, 30.34], [-6.97, 5.3, 30.32], [-1.13, 1.32, 28.84], [-4.04, 0.79, 28.85], [-3.37, 4.36, 28.81], [-0.54, 0.05, 27.35], [-6.9, 5.21, 27.25], [-3.97, 5.66, 27.29], [-3.85, 0.69, 25.88], [-1.14, 1.37, 25.86], [-5.37, 5.27, 25.74], [-6.78, 3.27, 36.48], [-6.77, 1.31, 36.24], [-9.41, 0.79, 36.24], [-5.31, 3.49, 34.88], [-8.25, 3.05, 34.87], [-7.57, 6.6, 34.86], [-4.68, 2.16, 33.38], [-9.55, 0.84, 33.35], [-6.62, 1.27, 33.35], [-8.29, 3.11, 31.84], [-5.27, 3.43, 31.84], [-8.09, 1.05, 31.82], [-6.78, 3.25, 30.34], [-6.58, 1.19, 30.32], [-9.6, 0.91, 30.33], [-5.29, 3.42, 28.82], [-8.24, 3.07, 28.8], [-7.55, 6.55, 28.78], [-4.61, 2.04, 27.3], [-9.56, 0.9, 27.36], [-6.63, 1.22, 27.32], [-8.28, 3.05, 25.81], [-5.44, 3.25, 25.87], [-8.08, 1.1, 25.83]], "relaxed_positions_A": [[-4.45, 6.51, 6.72], [-3.37, 1.62, 7.37], [-3.42, 3.45, 6.85], [-5.88, 3.93, 7.78], [-5.08, 1.41, 7.87], [-4.22, 5.0, 7.96], [-2.17, 1.76, 8.73], [-2.66, 5.63, 8.81], [-6.04, 2.69, 9.2], [-5.38, 5.96, 9.29], [-4.22, 3.52, 9.62], [-1.5, 3.86, 10.36], [-12.44, 6.01, 10.33], [-5.63, 1.19, 10.44], [-2.95, 1.56, 11.36], [-3.31, 3.44, 11.4], [-3.21, 5.55, 11.45], [-5.98, 5.79, 12.13], [-4.85, 3.41, 12.39], [-2.6, 0.2, 12.62], [-2.1, 3.61, 12.9], [-1.07, 0.91, 13.37], [-6.08, 4.32, 13.66], [-3.83, 1.1, 13.88], [-4.29, 5.38, 14.14], [-1.53, 5.64, 14.79], [-5.36, 1.09, 14.91], [-5.72, 2.97, 14.96], [-2.96, 3.3, 15.82], [-3.32, 5.18, 15.87], [-1.64, 0.64, 15.99], [-4.39, 0.89, 16.64], [-4.85, 5.17, 16.9], [-2.6, 1.96, 17.13], [-2.1, 5.37, 17.41], [-1.07, 2.66, 17.88], [-6.08, 6.08, 18.16], [-3.83, 2.86, 18.39], [-2.71, 0.49, 18.65], [-5.48, 0.74, 19.31], [-5.36, 2.89, 19.37], [-5.77, 4.75, 19.48], [-2.98, 5.08, 20.36], [-1.72, 0.26, 20.4], [-1.63, 2.41, 20.51], [-4.49, 2.87, 21.12], [-3.31, 0.31, 21.43], [-2.46, 3.73, 21.76], [-0.4, 0.31, 21.89], [-11.85, 4.15, 22.53], [-4.49, 1.45, 22.53], [-3.66, 4.87, 22.98], [-2.8, 2.35, 22.99], [-5.25, 2.85, 23.88], [-5.34, 4.91, 23.72], [-4.41, 0.23, 23.99], [-9.96, 6.51, 6.72], [-8.88, 1.62, 7.37], [-8.93, 3.45, 6.85], [-11.39, 3.93, 7.78], [-10.59, 1.41, 7.87], [-9.73, 5.0, 7.96], [-7.68, 1.76, 8.73], [-8.17, 5.63, 8.81], [-11.55, 2.69, 9.2], [-10.89, 5.96, 9.29], [-9.73, 3.52, 9.62], [-7.01, 3.86, 10.36], [-6.93, 6.01, 10.33], [-11.14, 1.19, 10.44], [-8.46, 1.56, 11.36], [-8.83, 3.44, 11.4], [-8.72, 5.55, 11.45], [-11.49, 5.79, 12.13], [-10.36, 3.41, 12.39], [-8.11, 0.2, 12.62], [-7.61, 3.61, 12.9], [-6.58, 0.91, 13.37], [-11.59, 4.32, 13.66], [-9.34, 1.1, 13.88], [-9.8, 5.38, 14.14], [-7.05, 5.64, 14.79], [-10.87, 1.09, 14.91], [-11.23, 2.97, 14.96], [-8.47, 3.3, 15.82], [-8.83, 5.18, 15.87], [-7.15, 0.64, 15.99], [-9.9, 0.89, 16.64], [-10.36, 5.17, 16.9], [-8.11, 1.96, 17.13], [-7.61, 5.37, 17.41], [-6.58, 2.66, 17.88], [-11.59, 6.08, 18.16], [-9.34, 2.86, 18.39], [-8.22, 0.49, 18.65], [-10.98, 0.74, 19.3], [-10.87, 2.85, 19.44], [-11.23, 4.74, 19.47], [-8.54, 4.98, 20.54], [-7.19, 0.16, 20.37], [-7.17, 2.42, 20.51], [-9.96, 2.73, 21.14], [-8.72, 0.21, 21.46], [-8.17, 3.43, 21.69], [-6.07, 0.61, 21.87], [-6.91, 4.46, 22.64], [-9.9, 0.69, 22.88], [-9.1, 4.47, 24.42], [-8.66, 2.26, 23.23], [-11.13, 1.69, 24.07], [-10.98, 3.67, 24.27], [-11.15, 5.97, 24.19], [-10.92, 5.42, 36.51], [-10.91, 3.46, 36.27], [-2.53, 2.95, 36.27], [-9.45, 5.64, 34.91], [-1.37, 5.2, 34.9], [-10.13, 2.1, 34.89], [-8.82, 4.32, 33.41], [-2.67, 2.99, 33.38], [-10.77, 3.42, 33.38], [-1.41, 5.26, 31.87], [-9.41, 5.59, 31.87], [-1.21, 3.21, 31.85], [-10.91, 5.44, 30.37], [-10.73, 3.4, 30.39], [-2.7, 3.04, 30.38], [-9.45, 5.65, 28.8], [-1.39, 5.25, 28.86], [-10.16, 2.16, 28.83], [-8.8, 4.34, 27.27], [-2.68, 3.0, 27.26], [-10.77, 3.47, 27.31], [-1.26, 5.38, 25.98], [-9.53, 5.78, 25.87], [-1.38, 3.35, 25.7], [-2.52, 0.99, 36.51], [-4.09, 5.68, 36.27], [-6.73, 5.17, 36.27], [-1.05, 1.21, 34.91], [-3.99, 0.77, 34.9], [-3.31, 4.32, 34.89], [-2.0, 6.54, 33.41], [-6.88, 5.21, 33.38], [-3.95, 5.64, 33.38], [-4.03, 0.83, 31.87], [-1.01, 1.15, 31.87], [-5.41, 5.42, 31.85], [-2.52, 0.98, 30.39], [-3.92, 5.57, 30.38], [-6.91, 5.25, 30.35], [-1.05, 1.27, 28.88], [-3.98, 0.69, 28.86], [-3.29, 4.29, 28.84], [-0.5, -0.02, 27.38], [-6.84, 5.1, 27.31], [-3.92, 5.6, 27.32], [-3.77, 0.64, 25.91], [-1.09, 1.25, 25.84], [-5.31, 5.2, 25.77], [-6.72, 3.21, 36.51], [-6.71, 1.24, 36.27], [-9.35, 0.73, 36.27], [-5.25, 3.42, 34.91], [-8.19, 2.99, 34.9], [-7.51, 6.53, 34.89], [-4.62, 2.1, 33.41], [-9.49, 0.77, 33.38], [-6.56, 1.21, 33.38], [-8.23, 3.05, 31.87], [-5.21, 3.37, 31.87], [-8.03, 0.99, 31.85], [-6.73, 3.2, 30.37], [-6.55, 1.14, 30.33], [-9.52, 0.83, 30.34], [-5.22, 3.39, 28.88], [-8.21, 2.99, 28.82], [-7.5, 6.49, 28.77], [-4.53, 1.97, 27.38], [-9.54, 0.85, 27.35], [-6.55, 1.23, 27.33], [-8.42, 2.99, 25.73], [-5.23, 3.15, 25.89], [-8.0, 1.07, 25.82]], "largest_force_eV_per_A": 0.069}, "notes_on_the_results": {"warnings": ["The joined cell has rearranged, moving an atom of O in Ta₂O₅ by 1.5 Å, and another search could end elsewhere.", "The crystals have begun to react or mix, and the values include that. These atoms have lost at least half of their shortest bonds to their own crystal, and are bonded to the other: 1 O of Ta₂O₅ (from Ta to W)."]}, "run_times": ["structure search with the learned potential PET-MAD and D3 (184 atoms): 503 s on 16 vCPUs (AMD EPYC).", "r²SCAN+rVV10 potentials and edges of a bulk crystal in our DFT code (14 atoms): 9 s on 16 vCPUs (Intel Xeon).", "HSE06 band edges of a bulk crystal in our DFT code (14 atoms): 10 s on 16 vCPUs (AMD EPYC).", "r²SCAN+rVV10 relaxation of a slab in our DFT code, 5 runs (72 to 184 atoms): 82 to 1,222 s each on 16 vCPUs (AMD EPYC, Intel Xeon).", "r²SCAN+rVV10 single point of a slab in our DFT code, 2 runs (184 atoms): 259 to 508 s each on 60 vCPUs (AMD EPYC, Intel Xeon).", "r²SCAN+rVV10 single point of a slab in our DFT code, 3 runs (72 to 112 atoms): 64 to 114 s each on 16 vCPUs (AMD EPYC)."]}